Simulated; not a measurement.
{"material": "Fm-3m PrH₂(111) on Pnma TaVO₅(010)", "family": "metals on semiconductors and insulators", "design": {"substrate": "TaVO5", "film": "PrH2", "fit": 1}, "method": "One abrupt interface between two stoichiometric slabs in vacuum, at 0 K, with the film strained to the substrate. Indices are on the axes of each space group's standard setting. Each crystal was relaxed beforehand in r²SCAN+rVV10 in VASP. The learned potential PET-MAD ranked its faces and endings, and with D3 chose the arrangement, and but for magnetic metals and some other magnets set the film's thinning and inner displacements and each slab's far face, which DFT holds as they are. r²SCAN+rVV10 in our DFT code (PAW, 480 eV, dipole correction) relaxed up to 6 Å on each side of the interface, and the same atoms of each slab alone, for up to three pairs of endings. The values are those of the pair with the highest work of separation less the cost of its two cuts, which is the potential's less what the bare slabs gain in DFT. Band edges are those of the unstrained bulk crystals in HSE06, plus any spin–orbit shift from r²SCAN in VASP, lined up by the atoms' potentials in each slab's middle, and followed to the interface along any field there.", "check_against_measurements": {"summary": "The barriers were compared with published measurements on 249 pairs, whatever face was measured and with a pair's two barriers related by its measured gap, and were 0.45 eV off for electrons and 0.53 for holes (root mean square), with the largest misses on wide gaps. Their differences between two substrates under one metal beat predicting none, though for electrons only narrowly without the gaps of over 5 eV, but those between two metals on one substrate didn't: they were 0.44 eV off against 0.38, though 70% of those measured at 0.2 eV or more had the right sign. The works were compared with those of 62 pairs, mostly from liquid drops on ceramics or glass and then raised by 28% (the median by which the solid metals' calculated surface energies exceed their liquids' measured surface tensions), and were 0.76 J/m² too high on average, most of all on nitrides, SiC and diamond, and their differences were worse than predicting none (1.04 against 0.54 J/m²). The dipole is unchecked. Where two metals' barriers were calculated to differ by 0.65 eV or more, the measured difference was typically a third of that, so a ranking of metals is the calculation's, and may not hold in real contacts. The 25 electron barriers that were calculated at 0.6 eV or less, with 1.5 eV or more for holes, were 0.5 eV too low on average. About a fifth of the library was added after this comparison: most of its magnets, ordered alloys and semimetals, every crystal of over 24 atoms, and those with Pr, Nd or a noble gas. Eleven electron barriers with those metals, seven of them Cr's, were then 0.77 eV off, or 0.43 without Cr on BN, which was 2.2 eV too low. Three more were stopped unfinished.", "properties": {"electron barrier": {"bar": "missed, with an error in a change of substrate of 0.63 eV, against a bar of 0.40 and 1.31 for predicting no change", "least_change_taken_as_resolved": "0.65 eV"}, "hole barrier": {"bar": "missed, with an error in a change of substrate of 0.80 eV, against a bar of 0.40 and 1.71 for predicting no change", "least_change_taken_as_resolved": "0.8 eV"}}, "failed": {"a barrier's change between two metals on one substrate": "an error of 0.44 eV, against a bar of 0.40 and 0.38 for predicting no change", "work of separation": "an error in a change of 1.04 J/m², against a bar of 0.45 and 0.54 for predicting no change"}}, "known_limit": "Against measurements of liquid metals on crystals with a gap, this method's works of separation did worse than predicting no change. They are those of ideal, clean faces, and can be many times the measured ones, above all on diamond, SiC and nitrides.", "warnings": ["The 4f electrons of Pr are held in the core, as for a trivalent atom, by pslibrary's PAW files with an added f projector that was set by agreement with VASP.", "Only those faces of TaVO₅ that have small cells were tried, so it may have one of lower energy.", "Nothing tests how far the two crystals would react in time, or whether this interface could be grown. Other faces, endings or oxygen contents can give very different values."], "caution": "Some of these results are doubtful; see the notes after them.", "substrate": {"formula": "TaVO5", "space_group": "Pnma", "lattice_lengths_A": [11.886, 5.54, 6.951], "face": "(010)", "cells_in_the_ending": 1, "outer_planes_before_relaxing": "O₃, Ta₂V₂O₄ at 1.4 Å, O₆ at 2.8 Å (the cut goes through a plane of O₆, and leaves it partly filled, with O₃)", "on_the_relaxed_bare_face": "each element's outermost atom lies at a depth of 0.0 Å for O, 1.5 Å for V and 1.7 Å for Ta", "hse06_gap_eV": 3.5, "r2scan_rvv10_gap_without_spin_orbit_coupling_eV": 2.52, "spin_orbit_coupling_included": true, "bare_ionisation_energy_eV": 9.64, "bare_electron_affinity_eV": 6.15}, "film": {"formula": "PrH2", "space_group": "Fm-3m", "lattice_lengths_A": [5.542, 5.542, 5.542], "face": "(111)", "cells_in_the_ending": 1, "outer_planes_before_relaxing": "H, Pr at 0.8 Å, H at 1.6 Å", "on_the_relaxed_bare_face": "each element's outermost atom lies at a depth of 0.0 Å for H and 0.9 Å for Pr", "note": "The lattice lengths are the unstrained crystal's, and the bare levels the strained film's.", "bare_work_function_eV": 2.79}, "fit": "6 cells of PrH₂(111) on 1 of TaVO₅(010), with [1-21] along [001], in 82.6 Å² and 170 atoms; the film is strained by +2.4% and +1.1% in the plane and −0.5% along its normal", "values": {"electron_barrier_eV": 0.0, "hole_barrier_eV": 3.5, "work_of_separation_J_per_m2": 1.63, "shortest_distance_across_A": 2.07, "interface_dipole_eV": -3.35}, "standard_errors": {"electron_barrier_eV": 0.2, "hole_barrier_eV": 0.2, "interface_dipole_eV": 0.2}, "definitions": {"electron_barrier_eV": "The substrate's conduction edge less the Fermi level.", "hole_barrier_eV": "The Fermi level less the substrate's valence edge.", "work_of_separation_J_per_m2": "The energy to part the interface into two relaxed slabs, with the film still strained.", "shortest_distance_across_A": "The shortest distance between an atom of the substrate and one of the film.", "interface_dipole_eV": "How far joining raises the film's levels against the substrate's, from where a common vacuum level puts them.", "standard_errors": "Rough allowances for tied endings, a field in a slab, charge in r²SCAN's bands or a semimetal's gap on the k-mesh. They aren't statistical, and leave out the method's own error."}, "search": ["the learned potential PET-MAD, with D3's dispersion, relaxed 32 placings, and has a work of separation of 1.99 J/m² for this one", "TaVO₅ ends, before relaxing and in one cell of its face, in O₃, Ta₂V₂O₄ at 1.4 Å, O₆ at 2.8 Å (the cut goes through a plane of O₆, and leaves it partly filled, with O₃)", "PrH₂ ends, before relaxing and in one cell of its face, in H, Pr at 0.8 Å, H at 1.6 Å", "the potential has no spin, and was given La in place of Pr"], "other_endings": [], "bonding": "shortest distance across 2.07 Å (H–Ta, the film's atom first); contacts within 1.17 times their covalent radii and 0.7 Å of both atoms' shortest: H–Ta 2.4 per nm² at 2.07–2.16 Å, Pr–O 15.7 per nm² at 2.34–2.83 Å", "structure": {"cell_A": [[6.951, 0.0, 0.0], [0.0, 11.886, 0.0], [0.0, 0.0, 44.8]], "symbols": "O O O Ta Ta V V O O O O O O O O O O Ta Ta V V O O O O O O O O O O Ta Ta V V O O O O O O O O O O Ta Ta V V O O O O O O O O O O Ta Ta V V O O O O O O O O O O Ta Ta V V O O O O O O O O O O Ta Ta V V O O O O O O O H Pr H H Pr H H Pr H H Pr H H Pr H H Pr H H Pr H H Pr H H Pr H H Pr H H Pr H H Pr H H Pr H H Pr H H Pr H H Pr H H Pr H H Pr H H Pr H H Pr H H Pr H H Pr H H Pr H H Pr H", "substrate_atoms": 98, "positions_from_the_learned_potential_A": [[5.65, 4.47, 6.99], [4.53, 10.28, 6.92], [3.22, 6.56, 6.59], [1.22, 0.95, 8.51], [2.49, 6.73, 8.14], [6.74, 4.22, 8.08], [3.51, 10.29, 8.11], [0.46, 2.47, 7.76], [2.83, 8.71, 8.31], [1.06, 5.39, 7.91], [2.18, 11.52, 7.62], [2.55, 1.63, 9.57], [0.97, 7.41, 9.59], [6.91, 0.14, 9.54], [3.63, 5.9, 9.42], [4.41, 10.78, 9.57], [5.96, 4.43, 9.64], [5.76, 11.17, 10.94], [4.68, 5.32, 10.9], [0.19, 7.84, 10.95], [3.41, 1.96, 11.09], [6.76, 9.56, 10.84], [3.6, 3.61, 11.1], [5.64, 6.99, 11.0], [4.86, 1.13, 11.1], [5.87, 4.49, 12.3], [4.56, 10.44, 12.3], [3.48, 5.94, 12.31], [0.0, 0.0, 12.31], [1.08, 7.39, 12.32], [2.4, 1.45, 12.32], [1.1, 0.69, 13.69], [2.38, 6.64, 13.69], [6.76, 4.11, 13.69], [3.67, 10.05, 13.69], [0.18, 2.42, 13.69], [3.3, 8.37, 13.69], [1.27, 4.99, 13.69], [2.21, 10.93, 13.69], [2.4, 1.45, 15.07], [1.08, 7.39, 15.07], [0.0, 0.0, 15.08], [3.48, 5.94, 15.08], [4.56, 10.44, 15.09], [5.87, 4.49, 15.09], [5.85, 11.19, 16.46], [4.57, 5.25, 16.46], [0.19, 7.78, 16.46], [3.28, 1.84, 16.46], [6.77, 9.46, 16.46], [3.65, 3.52, 16.46], [5.68, 6.9, 16.46], [4.74, 0.95, 16.46], [5.87, 4.49, 17.84], [4.56, 10.44, 17.84], [3.48, 5.94, 17.85], [0.0, 0.0, 17.85], [1.08, 7.39, 17.86], [2.4, 1.45, 17.86], [1.1, 0.69, 19.23], [2.38, 6.64, 19.23], [6.76, 4.11, 19.23], [3.67, 10.05, 19.23], [0.18, 2.42, 19.23], [3.3, 8.37, 19.23], [1.27, 4.99, 19.23], [2.21, 10.93, 19.23], [2.26, 1.55, 20.7], [1.07, 7.51, 20.66], [0.04, 11.86, 20.72], [3.53, 6.03, 20.72], [4.54, 10.42, 20.67], [5.88, 4.46, 20.67], [5.73, 11.24, 21.94], [4.69, 5.23, 21.95], [0.27, 7.89, 22.08], [3.26, 1.89, 21.99], [6.62, 9.52, 22.19], [3.62, 3.57, 22.06], [5.91, 6.79, 22.25], [4.69, 1.05, 21.73], [5.91, 4.36, 23.5], [4.26, 10.76, 23.41], [3.61, 5.82, 23.51], [6.49, 0.32, 23.54], [1.47, 7.81, 23.36], [2.49, 1.3, 23.47], [1.0, 0.72, 24.53], [2.67, 6.88, 24.6], [0.04, 4.29, 24.77], [3.27, 10.09, 24.57], [0.72, 2.63, 25.03], [3.89, 8.39, 24.81], [1.12, 5.71, 24.96], [1.56, 10.74, 24.71], [3.37, 6.28, 26.33], [3.48, 10.45, 26.33], [6.31, 4.54, 26.38], [3.15, 2.36, 38.21], [0.85, 6.32, 37.31], [2.01, 4.34, 36.58], [0.85, 6.32, 34.96], [2.01, 4.34, 34.12], [3.18, 2.36, 33.29], [2.02, 4.34, 31.66], [3.18, 2.34, 30.84], [0.85, 6.32, 29.99], [3.15, 2.33, 28.37], [0.69, 2.43, 27.47], [2.02, 4.25, 27.29], [3.15, 6.32, 38.21], [0.85, 10.28, 37.31], [2.01, 8.3, 36.58], [0.85, 10.29, 34.96], [2.01, 8.3, 34.12], [3.18, 6.32, 33.29], [1.97, 8.33, 31.65], [3.16, 6.36, 30.9], [0.91, 10.29, 29.91], [3.0, 6.39, 28.62], [0.85, 6.21, 27.45], [1.81, 8.19, 26.4], [6.63, 4.34, 38.21], [4.32, 8.3, 37.31], [5.48, 6.32, 36.58], [4.32, 8.31, 34.96], [5.49, 6.32, 34.12], [6.66, 4.34, 33.29], [5.49, 6.36, 31.64], [6.65, 4.34, 30.93], [4.35, 8.32, 29.92], [6.64, 4.31, 28.65], [4.3, 4.46, 27.56], [5.5, 6.42, 28.14], [3.15, 10.28, 38.21], [0.85, 2.36, 37.31], [2.01, 0.37, 36.58], [0.85, 2.36, 34.96], [2.01, 0.38, 34.12], [3.18, 10.28, 33.29], [2.02, 0.38, 31.66], [3.19, 10.29, 30.86], [0.86, 2.38, 30.01], [3.21, 10.26, 28.57], [1.11, 10.43, 27.23], [1.99, 0.72, 26.39], [6.63, 8.3, 38.21], [4.32, 0.38, 37.31], [5.48, 10.28, 36.58], [4.32, 0.38, 34.96], [5.49, 10.29, 34.12], [6.66, 8.3, 33.29], [5.51, 10.27, 31.65], [6.66, 8.33, 30.78], [4.38, 0.37, 29.93], [6.8, 8.38, 28.25], [4.27, 8.34, 27.31], [5.77, 10.24, 27.07], [6.63, 0.38, 38.21], [4.32, 4.34, 37.31], [5.48, 2.36, 36.58], [4.32, 4.34, 34.96], [5.49, 2.36, 34.12], [6.66, 0.38, 33.29], [5.48, 2.34, 31.66], [6.68, 0.36, 30.84], [4.32, 4.37, 30.0], [6.74, 0.35, 28.4], [4.48, 0.29, 27.48], [5.32, 2.34, 27.06]], "relaxed_positions_A": [[5.65, 4.47, 6.99], [4.53, 10.28, 6.92], [3.22, 6.56, 6.59], [1.22, 0.95, 8.51], [2.49, 6.73, 8.14], [6.74, 4.22, 8.08], [3.51, 10.29, 8.11], [0.46, 2.47, 7.76], [2.83, 8.71, 8.31], [1.06, 5.39, 7.91], [2.18, 11.52, 7.62], [2.55, 1.63, 9.57], [0.97, 7.41, 9.59], [6.91, 0.14, 9.54], [3.63, 5.9, 9.42], [4.41, 10.78, 9.57], [5.96, 4.43, 9.64], [5.76, 11.17, 10.94], [4.68, 5.32, 10.9], [0.19, 7.84, 10.95], [3.41, 1.96, 11.09], [6.76, 9.56, 10.84], [3.6, 3.61, 11.1], [5.64, 6.99, 11.0], [4.86, 1.13, 11.1], [5.87, 4.49, 12.3], [4.56, 10.44, 12.3], [3.48, 5.94, 12.31], [0.0, 0.0, 12.31], [1.08, 7.39, 12.32], [2.4, 1.45, 12.32], [1.1, 0.69, 13.69], [2.38, 6.64, 13.69], [6.76, 4.11, 13.69], [3.67, 10.05, 13.69], [0.18, 2.42, 13.69], [3.3, 8.37, 13.69], [1.27, 4.99, 13.69], [2.21, 10.93, 13.69], [2.4, 1.45, 15.07], [1.08, 7.39, 15.07], [0.0, 0.0, 15.08], [3.48, 5.94, 15.08], [4.56, 10.44, 15.09], [5.87, 4.49, 15.09], [5.85, 11.19, 16.46], [4.57, 5.25, 16.46], [0.19, 7.78, 16.46], [3.28, 1.84, 16.46], [6.77, 9.46, 16.46], [3.65, 3.52, 16.46], [5.68, 6.9, 16.46], [4.74, 0.95, 16.46], [5.87, 4.49, 17.84], [4.56, 10.44, 17.84], [3.48, 5.94, 17.85], [0.0, 0.0, 17.85], [1.08, 7.39, 17.86], [2.4, 1.45, 17.86], [1.1, 0.69, 19.23], [2.38, 6.64, 19.23], [6.76, 4.11, 19.23], [3.67, 10.05, 19.23], [0.18, 2.42, 19.23], [3.3, 8.37, 19.23], [1.27, 4.99, 19.23], [2.21, 10.93, 19.23], [2.3, 1.56, 20.64], [1.12, 7.5, 20.61], [0.03, 11.89, 20.69], [3.52, 6.01, 20.67], [4.57, 10.44, 20.62], [5.89, 4.48, 20.66], [5.74, 11.21, 21.97], [4.68, 5.28, 21.96], [0.29, 7.89, 22.03], [3.31, 1.92, 21.95], [6.7, 9.56, 22.15], [3.66, 3.61, 22.09], [5.89, 6.84, 22.14], [4.73, 1.06, 21.76], [6.01, 4.43, 23.43], [4.3, 10.62, 23.31], [3.69, 6.02, 23.46], [6.58, 0.29, 23.5], [1.38, 7.73, 23.34], [2.55, 1.34, 23.44], [1.11, 0.69, 24.49], [2.74, 7.08, 24.62], [0.14, 4.3, 24.71], [3.38, 9.96, 24.6], [0.74, 2.62, 24.99], [4.21, 8.35, 24.94], [1.32, 5.58, 24.91], [1.67, 10.76, 24.67], [3.34, 6.34, 26.34], [3.47, 10.35, 26.35], [6.31, 4.6, 26.25], [3.12, 2.32, 38.03], [0.81, 6.28, 37.13], [1.98, 4.3, 36.4], [0.81, 6.29, 34.79], [1.98, 4.31, 33.94], [3.15, 2.33, 33.11], [2.0, 4.29, 31.51], [3.18, 2.3, 30.73], [0.84, 6.26, 29.91], [3.16, 2.28, 28.31], [0.66, 2.39, 27.46], [2.01, 4.21, 27.37], [3.12, 6.28, 38.03], [0.81, 10.25, 37.13], [1.98, 8.26, 36.4], [0.81, 10.25, 34.79], [1.98, 8.27, 33.94], [3.15, 6.29, 33.11], [1.99, 8.28, 31.53], [3.14, 6.31, 30.81], [0.9, 10.26, 29.85], [2.98, 6.32, 28.59], [0.92, 6.18, 27.38], [1.57, 8.13, 26.11], [6.6, 4.3, 38.03], [4.29, 8.27, 37.13], [5.45, 6.28, 36.4], [4.29, 8.27, 34.79], [5.46, 6.29, 33.94], [6.63, 4.31, 33.11], [5.47, 6.32, 31.52], [6.64, 4.3, 30.8], [4.38, 8.27, 29.92], [6.56, 4.16, 28.56], [4.31, 4.47, 27.5], [5.54, 6.34, 28.18], [3.12, 10.25, 38.03], [0.81, 2.32, 37.13], [1.98, 0.34, 36.4], [0.81, 2.33, 34.79], [1.98, 0.35, 33.94], [3.15, 10.25, 33.11], [2.04, 0.35, 31.53], [3.18, 10.24, 30.76], [0.86, 2.34, 29.94], [3.21, 10.13, 28.55], [1.11, 10.33, 27.24], [1.97, 0.71, 26.37], [6.6, 8.26, 38.03], [4.29, 0.34, 37.13], [5.45, 10.24, 36.4], [4.29, 0.35, 34.79], [5.46, 10.25, 33.94], [6.63, 8.27, 33.11], [5.51, 10.24, 31.52], [6.68, 8.3, 30.71], [4.4, 0.33, 29.9], [6.86, 8.33, 28.2], [4.38, 8.32, 27.42], [5.81, 10.22, 27.08], [6.6, 0.34, 38.03], [4.29, 4.3, 37.13], [5.45, 2.32, 36.4], [4.29, 4.31, 34.79], [5.46, 2.33, 33.94], [6.63, 0.34, 33.11], [5.48, 2.3, 31.52], [6.72, 0.33, 30.74], [4.3, 4.34, 29.93], [6.75, 0.33, 28.31], [4.44, 0.23, 27.53], [5.32, 2.29, 27.01]], "largest_force_eV_per_A": 0.068}, "notes_on_the_results": {"warnings": ["TaVO₅'s bare levels, and so the dipole, are those of its partly filled plane, and may be far from a real surface's. So may the line-up, where the crystals hardly bond.", "The Fermi level has reached r²SCAN's own conduction band, whose carriers hold it back, so the barriers are less sure. The edges are read just behind the relaxed atoms.", "The joined cell has rearranged, moving an atom of H in PrH₂ by 1.4 Å, and another search could end elsewhere.", "Alone, the slab of TaVO₅ has rearranged, moving an atom of O by 1.3 Å. Its bare levels are that slab's, and the work is measured against it."]}, "run_times": ["structure search with the learned potential PET-MAD and D3 (170 atoms): 513 s on 16 vCPUs (AMD EPYC).", "r²SCAN+rVV10 potentials and edges of a bulk crystal in our DFT code (28 atoms): 12 s on 16 vCPUs (Intel Xeon).", "HSE06 band edges of a bulk crystal in our DFT code (28 atoms): 8 s on 60 vCPUs (AMD EPYC).", "r²SCAN+rVV10 relaxation of a slab in our DFT code, 3 runs (72 to 170 atoms): 46 to 626 s each on 16 vCPUs (AMD EPYC, Intel Xeon).", "r²SCAN+rVV10 single point of a slab in our DFT code (170 atoms): 165 s on 60 vCPUs (AMD EPYC).", "r²SCAN+rVV10 single point of a slab in our DFT code, 2 runs (72 to 98 atoms): 81 to 333 s each on 16 vCPUs (Intel Xeon)."]}